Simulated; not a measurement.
{"material": "I-42d CuGaTe₂(110) on P4/nmm LaOF(100)", "family": "junctions of semiconductors and insulators", "design": {"substrate": "LaOF", "film": "CuGaTe2", "fit": 1}, "method": "One abrupt interface between two stoichiometric slabs in vacuum, at 0 K, with the film strained to the substrate. Indices are on the axes of each space group's standard setting. Each crystal was relaxed beforehand in r²SCAN+rVV10 in VASP. The learned potential PET-MAD ranked its faces and endings, and with D3 chose the arrangement, and but for magnetic metals and some other magnets set the film's thinning and inner displacements and each slab's far face, which DFT holds as they are. r²SCAN+rVV10 in our DFT code (PAW, 480 eV, dipole correction) relaxed up to 6 Å on each side of the interface, and the same atoms of each slab alone, for up to three pairs of endings. The values are those of the pair with the highest work of separation less the cost of its two cuts, which is the potential's less what the bare slabs gain in DFT. Band edges are those of the unstrained bulk crystals in HSE06, plus any spin–orbit shift from r²SCAN in VASP, lined up by the atoms' potentials in each slab's middle, and followed to the interface along any field there.", "check_against_measurements": {"summary": "The valence offsets were compared with published measurements on 103 pairs, whatever face was measured, and the conduction offsets on 40, many of them derived from measured gaps. They were 0.91 and 0.93 eV off (root mean square). Half of the valence offsets were within 0.38 eV, but 19 missed by over 1 eV, and the worst by 3.9 eV. Sorted afterwards, those with a face that is said to be made neutral by a partly filled plane, or with a warning of a field, did no better than predicting no change, and those with a gap of over 6 eV were about 1.2 eV off. The work and the dipole are unchecked. About a fifth of the library was added after this comparison: most of its magnets, ordered alloys and semimetals, every crystal of over 24 atoms, and those with Pr, Nd or a noble gas.", "properties": {"valence offset": {"bar": "missed, with a mean error in a change of 0.92 eV, against a bar of 0.35 and 1.76 for predicting no change", "least_change_taken_as_resolved": "0.95 eV"}, "conduction offset": {"bar": "missed, with a mean error in a change of 0.70 eV, against a bar of 0.35 and 1.42 for predicting no change", "least_change_taken_as_resolved": "0.95 eV"}}}, "known_limit": "Our DFT code often warns that a k-mesh, which is shifted off Γ, lacks the crystal's symmetry. For 107 bulk crystals with that warning, the HSE06 gaps were within 0.1 eV of VASP's. Its effect on the slabs is untested.", "warnings": ["Nothing tests how far the two crystals would react in time, or whether this interface could be grown. Other faces, endings or oxygen contents can give very different values."], "substrate": {"formula": "LaOF", "space_group": "P4/nmm", "lattice_lengths_A": [4.059, 4.059, 5.797], "face": "(100)", "cells_in_the_ending": 1, "outer_planes_before_relaxing": "LaOF, LaOF at 2.0 Å", "on_the_relaxed_bare_face": "each element's outermost atom lies at a depth of 0.0 Å for O, 0.1 Å for F and 0.1 Å for La", "hse06_gap_eV": 6.39, "r2scan_rvv10_gap_without_spin_orbit_coupling_eV": 5.02, "spin_orbit_coupling_included": true, "bare_ionisation_energy_eV": 5.82, "bare_electron_affinity_eV": -0.57}, "film": {"formula": "CuGaTe2", "space_group": "I-42d", "lattice_lengths_A": [6.003, 6.003, 11.971], "face": "(110)", "cells_in_the_ending": 1, "outer_planes_before_relaxing": "CuGaTe₂, CuGaTe₂ at 2.2 Å", "on_the_relaxed_bare_face": "each element's outermost atom lies at a depth of 0.0 Å for Te, 1.1 Å for Ga and 1.1 Å for Cu", "note": "The lattice lengths are the unstrained crystal's, and the bare levels the strained film's.", "hse06_gap_eV": 1.2, "r2scan_rvv10_gap_without_spin_orbit_coupling_eV": 0.78, "spin_orbit_coupling_included": true, "bare_ionisation_energy_eV": 4.94, "bare_electron_affinity_eV": 3.74}, "fit": "1 cell of CuGaTe₂(110) on 2 of LaOF(100), with [1-11] along [011], in 47.1 Å² and 98 atoms; the film is strained by −3.1% and −4.4% in the plane and +3.0% along its normal", "values": {"valence_offset_eV": 3.4, "conduction_offset_eV": -1.79, "work_of_separation_J_per_m2": 1.01, "shortest_distance_across_A": 1.87, "interface_dipole_eV": 2.52, "alignment": "straddling (type I), with the lower conduction edge in CuGaTe₂ and the higher valence edge in CuGaTe₂"}, "standard_errors": {}, "definitions": {"valence_offset_eV": "The film's valence edge less the substrate's.", "conduction_offset_eV": "The film's conduction edge less the substrate's.", "work_of_separation_J_per_m2": "The energy to part the interface into two relaxed slabs, with the film still strained.", "shortest_distance_across_A": "The shortest distance between an atom of the substrate and one of the film.", "interface_dipole_eV": "How far joining raises the film's levels against the substrate's, from where a common vacuum level puts them."}, "search": ["the learned potential PET-MAD, with D3's dispersion, relaxed 32 placings, and has a work of separation of 1.02 J/m² for this one", "LaOF ends, before relaxing and in one cell of its face, in LaOF, LaOF at 2.0 Å", "CuGaTe₂ ends, before relaxing and in one cell of its face, in CuGaTe₂, CuGaTe₂ at 2.2 Å"], "other_endings": [], "bonding": "shortest distance across 1.87 Å (Ga–O, the film's atom first); contacts within 1.17 times their covalent radii and 0.7 Å of both atoms' shortest: Ga–O 2.1 per nm² at 1.87 Å, Cu–O 2.1 per nm² at 2.00 Å, Te–La 4.3 per nm² at 3.29–3.35 Å", "structure": {"cell_A": [[4.059, 5.797, 0.0], [-4.059, 5.797, 0.0], [0.0, 0.0, 53.76]], "symbols": "La O F La O F La O F La O F La O F La O F La O F La O F La O F La O F La O F La O F La O F La O F La O F La O F La O F La O F Te Cu Ga Te Te Cu Ga Te Te Cu Ga Te Te Cu Ga Te Te Cu Ga Te Te Cu Ga Te Te Cu Ga Te Te Cu Ga Te Te Cu Ga Te Te Cu Ga Te Te Cu Ga Te", "substrate_atoms": 54, "positions_from_the_learned_potential_A": [[-2.03, 7.09, 6.64], [0.0, 0.12, 6.55], [0.01, 2.89, 6.63], [-0.0, 4.57, 8.48], [-2.03, 5.85, 8.55], [2.03, 2.91, 8.57], [-2.03, 7.05, 10.64], [-0.0, 11.59, 10.6], [0.0, 2.9, 10.61], [-0.0, 4.54, 12.64], [-2.03, 5.8, 12.64], [2.03, 2.9, 12.64], [-2.03, 7.05, 14.67], [0.0, 0.0, 14.67], [0.0, 2.9, 14.67], [-0.0, 4.54, 16.7], [-2.03, 5.8, 16.7], [2.03, 2.9, 16.7], [-2.03, 7.05, 18.71], [0.0, 11.59, 18.75], [-0.0, 2.9, 18.74], [0.01, 4.54, 20.8], [-2.07, 5.82, 20.83], [-1.99, 8.71, 20.68], [-1.99, 7.09, 22.74], [4.02, 5.83, 23.14], [0.03, 2.61, 22.31], [2.03, 7.09, 6.64], [0.0, 5.92, 6.55], [0.01, 8.69, 6.63], [-0.0, 10.37, 8.48], [2.03, 5.85, 8.55], [-2.03, 2.91, 8.57], [2.03, 7.05, 10.64], [-0.0, 5.79, 10.6], [0.0, 8.7, 10.61], [-0.0, 10.34, 12.64], [2.03, 5.8, 12.64], [-2.03, 2.9, 12.64], [2.03, 7.05, 14.67], [0.0, 5.8, 14.67], [-0.0, 8.7, 14.67], [-0.0, 10.34, 16.7], [2.03, 5.8, 16.7], [-2.03, 2.9, 16.7], [2.03, 7.05, 18.71], [-0.0, 5.8, 18.77], [0.0, 8.71, 18.74], [-0.01, 10.33, 20.77], [2.07, 5.83, 20.81], [1.99, 8.72, 20.7], [1.99, 7.14, 22.73], [0.03, 5.87, 22.83], [-0.03, 8.57, 22.48], [2.02, 3.53, 46.84], [0.04, 10.53, 46.07], [-0.18, 4.66, 46.12], [-2.15, 3.58, 47.21], [-0.12, 0.88, 44.55], [2.04, 8.43, 44.82], [-1.99, 8.08, 44.56], [0.14, 6.63, 44.47], [-2.02, 3.73, 42.47], [-0.02, 5.26, 42.35], [-0.05, 11.06, 42.36], [1.96, 3.7, 42.34], [-0.08, 6.64, 40.23], [-2.05, 8.18, 40.19], [2.01, 8.16, 40.19], [0.03, 0.84, 40.15], [2.06, 3.74, 38.05], [-0.02, 11.08, 38.0], [-0.02, 5.26, 38.0], [-2.11, 3.74, 37.96], [-0.08, 0.84, 35.86], [2.01, 8.18, 35.82], [-2.05, 8.16, 35.82], [0.03, 6.64, 35.77], [-2.0, 3.74, 33.67], [-0.02, 5.28, 33.63], [-0.02, 11.06, 33.63], [1.95, 3.74, 33.59], [-0.08, 6.64, 31.49], [-2.05, 8.18, 31.44], [2.01, 8.16, 31.45], [0.03, 0.84, 31.4], [2.06, 3.76, 29.35], [-0.03, 11.11, 29.23], [-0.03, 5.28, 29.22], [-2.11, 3.76, 29.25], [-0.09, 0.78, 27.04], [2.06, 8.2, 27.15], [-2.09, 8.13, 27.18], [0.05, 6.69, 27.0], [-1.88, 3.73, 25.02], [-0.04, 5.46, 24.77], [0.04, 10.82, 24.83], [1.87, 3.76, 25.02]], "relaxed_positions_A": [[-2.03, 7.09, 6.64], [0.0, 0.12, 6.55], [0.01, 2.89, 6.63], [-0.0, 4.57, 8.48], [-2.03, 5.85, 8.55], [2.03, 2.91, 8.57], [-2.03, 7.05, 10.64], [-0.0, 11.59, 10.6], [0.0, 2.9, 10.61], [0.0, 4.54, 12.64], [-2.03, 5.8, 12.64], [2.03, 2.9, 12.64], [-2.03, 7.05, 14.67], [0.0, 0.0, 14.67], [0.0, 2.9, 14.67], [0.0, 4.54, 16.7], [-2.03, 5.8, 16.7], [2.03, 2.9, 16.7], [-2.03, 7.06, 18.73], [0.0, 11.59, 18.74], [-0.0, 2.9, 18.72], [0.01, 4.54, 20.81], [-2.07, 5.81, 20.82], [-1.99, 8.73, 20.66], [-1.99, 7.08, 22.74], [4.03, 5.83, 23.12], [0.02, 2.57, 22.24], [2.03, 7.09, 6.64], [0.0, 5.92, 6.55], [0.01, 8.69, 6.63], [-0.0, 10.37, 8.48], [2.03, 5.85, 8.55], [-2.03, 2.91, 8.57], [2.03, 7.05, 10.64], [-0.0, 5.79, 10.6], [0.0, 8.7, 10.61], [0.0, 10.34, 12.64], [2.03, 5.8, 12.64], [-2.03, 2.9, 12.64], [2.03, 7.05, 14.67], [0.0, 5.8, 14.67], [0.0, 8.7, 14.67], [0.0, 10.34, 16.7], [2.03, 5.8, 16.7], [-2.03, 2.9, 16.7], [2.03, 7.06, 18.73], [-0.0, 5.8, 18.76], [0.0, 8.71, 18.72], [-0.01, 10.33, 20.79], [2.06, 5.82, 20.8], [1.99, 8.73, 20.68], [1.99, 7.13, 22.73], [0.02, 5.86, 22.82], [-0.03, 8.55, 22.45], [2.02, 3.54, 46.83], [0.04, 10.54, 46.06], [-0.18, 4.67, 46.11], [-2.14, 3.6, 47.19], [-0.11, 0.9, 44.54], [2.04, 8.44, 44.81], [-1.99, 8.09, 44.55], [0.15, 6.65, 44.46], [-2.02, 3.75, 42.45], [-0.01, 5.28, 42.34], [-0.04, 11.08, 42.35], [1.96, 3.72, 42.32], [-0.08, 6.65, 40.22], [-2.05, 8.2, 40.18], [2.01, 8.17, 40.18], [0.03, 0.85, 40.13], [2.06, 3.75, 38.03], [-0.02, 11.1, 37.99], [-0.02, 5.27, 37.99], [-2.1, 3.75, 37.95], [-0.08, 0.85, 35.85], [2.01, 8.2, 35.8], [-2.05, 8.17, 35.81], [0.03, 6.65, 35.76], [-2.0, 3.75, 33.66], [-0.02, 5.3, 33.62], [-0.02, 11.07, 33.62], [1.95, 3.75, 33.58], [-0.08, 6.65, 31.48], [-2.05, 8.2, 31.43], [2.01, 8.17, 31.43], [0.03, 0.85, 31.39], [2.05, 3.79, 29.35], [-0.02, 11.11, 29.22], [-0.03, 5.31, 29.21], [-2.1, 3.77, 29.23], [-0.08, 0.78, 27.03], [2.07, 8.22, 27.13], [-2.11, 8.15, 27.19], [0.04, 6.74, 26.96], [-1.88, 3.72, 24.97], [-0.03, 5.45, 24.78], [0.05, 10.82, 24.81], [1.88, 3.76, 24.99]], "largest_force_eV_per_A": 0.049}, "run_times": ["structure search with the learned potential PET-MAD and D3 (98 atoms): 217 s on 16 vCPUs (AMD EPYC).", "r²SCAN+rVV10 potentials and edges of a bulk crystal in our DFT code, 2 runs (6 to 8 atoms): 4 to 8 s each on 16 vCPUs (AMD EPYC).", "HSE06 band edges of a bulk crystal in our DFT code, 2 runs (6 to 8 atoms): 8 to 24 s each on 16 vCPUs (AMD EPYC, Intel Xeon).", "r²SCAN+rVV10 relaxation of a slab in our DFT code, 3 runs (44 to 98 atoms): 145 to 727 s each on 16 vCPUs (Intel Xeon).", "r²SCAN+rVV10 single point of a slab in our DFT code, 3 runs (44 to 98 atoms): 58 to 242 s each on 16 vCPUs (Intel Xeon)."]}